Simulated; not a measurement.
{"series": "NH₂ replaced by Br, on GaN(10-10), with one NH₂ on each top Ga and one H on each top N", "what_changes": "the coverage", "about": "These values are gathered from the members' own records, and the series may have further members that aren't given here. A pair of members is compared in the methods that have both. The methods disagree on it if two put it in opposite orders, each by more than any stated margin, and it's otherwise too close to tell if one is within that margin. Signs are counted likewise. A percentage is null where the mean size is within the margin. Agreement between methods doesn't show that they're right.", "quantities": [{"quantity": "the mean energy of NH₂(surface) + HBr(g) → Br(surface) + NH₃(g), in eV", "methods_and_checks": ["r²SCAN+rVV10, on the lowest structures that a search on learned potentials and DFT's relaxations found. A mean or a change counts from the starting surface. RPBE, rev-vdW-DF2 and HSE06 are single points on the r²SCAN+rVV10 structures and lattice, and of those only rev-vdW-DF2 has dispersion. The cell keeps the untreated lattice, so a modified layer can be strained. Energies have no zero-point, thermal or spin–orbit terms, and none is a barrier. These values haven't been checked against measurements."], "members": [{"member": "1.0 per nm², or 1/6 for each (1×1) cell of the unreconstructed face", "note": "The added atoms lie on the surface, and break none of its back bonds.", "r²SCAN+rVV10": -1.22, "RPBE": -1.08, "rev-vdW-DF2": -1.14, "HSE06": -1.19}, {"member": "2.0 per nm², or 1/3 for each (1×1) cell of the unreconstructed face", "note": "The added atoms lie on the surface, and break none of its back bonds.", "r²SCAN+rVV10": -1.2, "RPBE": -1.07, "rev-vdW-DF2": -1.13, "HSE06": -1.17}, {"member": "4.1 per nm², or 2/3 for each (1×1) cell of the unreconstructed face", "note": "The added atoms lie on the surface, and break none of its back bonds. Formed, and still on the surface: 2 NH₃ (2 bonded to an atom of the surface).", "r²SCAN+rVV10": -1.08, "RPBE": -0.97, "rev-vdW-DF2": -1.02, "HSE06": -1.04}, {"member": "6.1 per nm², or 1 for each (1×1) cell of the unreconstructed face", "note": "The added atoms lie on the surface, and break none of its back bonds.", "r²SCAN+rVV10": -0.88, "RPBE": -0.76, "rev-vdW-DF2": -0.82, "HSE06": -0.85}], "agreement": {"margin": 0.03, "all methods": {"on_each_member's_sign": {"agree": 4, "disagree": 0}, "on_each_pair's_order": {"agree": 5, "disagree": 0, "too_close_to_tell": 1}}, "RPBE against r²SCAN+rVV10": {"on_each_member's_sign": {"agree": 4, "disagree": 0}, "on_each_pair's_order": {"agree": 5, "disagree": 0, "too_close_to_tell": 1}, "mean_difference": 0.125, "mean_absolute_difference_as_percent_of_the_mean_size": 11.4, "mean_absolute_difference_in_changes_between_members_as_percent_of_their_mean_size": 8.8}, "rev-vdW-DF2 against r²SCAN+rVV10": {"on_each_member's_sign": {"agree": 4, "disagree": 0}, "on_each_pair's_order": {"agree": 5, "disagree": 0, "too_close_to_tell": 1}, "mean_difference": 0.0675, "mean_absolute_difference_as_percent_of_the_mean_size": 6.2, "mean_absolute_difference_in_changes_between_members_as_percent_of_their_mean_size": 6.1}, "HSE06 against r²SCAN+rVV10": {"on_each_member's_sign": {"agree": 4, "disagree": 0}, "on_each_pair's_order": {"agree": 5, "disagree": 0, "too_close_to_tell": 1}, "mean_difference": 0.0325, "mean_absolute_difference_as_percent_of_the_mean_size": 3.0, "mean_absolute_difference_in_changes_between_members_as_percent_of_their_mean_size": 2.6}}}, {"quantity": "the rise of the vacuum level over the slab's inside, in eV", "methods_and_checks": ["r²SCAN+rVV10, on the lowest structures that a search on learned potentials and DFT's relaxations found. A mean or a change counts from the starting surface. RPBE, rev-vdW-DF2 and HSE06 are single points on the r²SCAN+rVV10 structures and lattice, and of those only rev-vdW-DF2 has dispersion. The cell keeps the untreated lattice, so a modified layer can be strained. Energies have no zero-point, thermal or spin–orbit terms, and none is a barrier. These values haven't been checked against measurements."], "members": [{"member": "1.0 per nm², or 1/6 for each (1×1) cell of the unreconstructed face", "r²SCAN+rVV10": 0.44, "RPBE": 0.42, "rev-vdW-DF2": 0.42, "HSE06": 0.44}, {"member": "2.0 per nm², or 1/3 for each (1×1) cell of the unreconstructed face", "r²SCAN+rVV10": 0.86, "RPBE": 0.83, "rev-vdW-DF2": 0.82, "HSE06": 0.87}, {"member": "4.1 per nm², or 2/3 for each (1×1) cell of the unreconstructed face", "r²SCAN+rVV10": 0.85, "RPBE": 0.8, "rev-vdW-DF2": 0.81, "HSE06": 0.83}, {"member": "6.1 per nm², or 1 for each (1×1) cell of the unreconstructed face", "r²SCAN+rVV10": 2.16, "RPBE": 2.06, "rev-vdW-DF2": 2.04, "HSE06": 2.18}], "agreement": {"margin": 0.03, "all methods": {"on_each_member's_sign": {"agree": 4, "disagree": 0}, "on_each_pair's_order": {"agree": 5, "disagree": 0, "too_close_to_tell": 1}}, "RPBE against r²SCAN+rVV10": {"on_each_member's_sign": {"agree": 4, "disagree": 0}, "on_each_pair's_order": {"agree": 5, "disagree": 0, "too_close_to_tell": 1}, "mean_difference": -0.05, "mean_absolute_difference_as_percent_of_the_mean_size": 4.6, "mean_absolute_difference_in_changes_between_members_as_percent_of_their_mean_size": 5.0}, "rev-vdW-DF2 against r²SCAN+rVV10": {"on_each_member's_sign": {"agree": 4, "disagree": 0}, "on_each_pair's_order": {"agree": 5, "disagree": 0, "too_close_to_tell": 1}, "mean_difference": -0.055, "mean_absolute_difference_as_percent_of_the_mean_size": 5.1, "mean_absolute_difference_in_changes_between_members_as_percent_of_their_mean_size": 5.8}, "HSE06 against r²SCAN+rVV10": {"on_each_member's_sign": {"agree": 4, "disagree": 0}, "on_each_pair's_order": {"agree": 5, "disagree": 0, "too_close_to_tell": 1}, "mean_difference": 0.0025, "mean_absolute_difference_as_percent_of_the_mean_size": 1.2, "mean_absolute_difference_in_changes_between_members_as_percent_of_their_mean_size": 2.5}}}, {"quantity": "the energy to take off GaBr₃(g), in eV", "methods_and_checks": ["r²SCAN+rVV10. Each value is one local removal from the lowest structure that a search found, with ligands from within 5 Å. What stays behind was only relaxed, so a value is an upper bound, and can jump by several eV between members with the atom that was within reach and how well its hole heals. All the methods share those structures, so their agreement doesn't make such a jump a trend in etching. None has been checked against a measurement. RPBE, rev-vdW-DF2 and HSE06 are single points on the r²SCAN+rVV10 structures and lattice, and of those only rev-vdW-DF2 has dispersion. The cell keeps the untreated lattice, so a modified layer can be strained. Energies have no zero-point, thermal or spin–orbit terms, and none is a barrier."], "members": [{"member": "4.1 per nm², or 2/3 for each (1×1) cell of the unreconstructed face", "note": "Bonds cut: 4 Ga–N and 3 Ga–Br. It had none of its 3 ligands, and took 3 from other atoms.", "r²SCAN+rVV10": 9.09, "RPBE": 6.28, "rev-vdW-DF2": 8.22, "HSE06": 8.14}, {"member": "6.1 per nm², or 1 for each (1×1) cell of the unreconstructed face", "note": "Bonds cut: 3 Ga–N and 2 Ga–Br. It had 1 of its 3 ligands, and took 2 from other atoms.", "r²SCAN+rVV10": 4.98, "RPBE": 2.37, "rev-vdW-DF2": 4.39, "HSE06": 3.95}], "agreement": {"margin": 0.03, "all methods": {"on_each_member's_sign": {"agree": 2, "disagree": 0}, "on_each_pair's_order": {"agree": 1, "disagree": 0}}, "RPBE against r²SCAN+rVV10": {"on_each_member's_sign": {"agree": 2, "disagree": 0}, "on_each_pair's_order": {"agree": 1, "disagree": 0}, "mean_difference": -2.71, "mean_absolute_difference_as_percent_of_the_mean_size": 38.5, "mean_absolute_difference_in_changes_between_members_as_percent_of_their_mean_size": 4.9}, "rev-vdW-DF2 against r²SCAN+rVV10": {"on_each_member's_sign": {"agree": 2, "disagree": 0}, "on_each_pair's_order": {"agree": 1, "disagree": 0}, "mean_difference": -0.73, "mean_absolute_difference_as_percent_of_the_mean_size": 10.4, "mean_absolute_difference_in_changes_between_members_as_percent_of_their_mean_size": 6.8}, "HSE06 against r²SCAN+rVV10": {"on_each_member's_sign": {"agree": 2, "disagree": 0}, "on_each_pair's_order": {"agree": 1, "disagree": 0}, "mean_difference": -0.99, "mean_absolute_difference_as_percent_of_the_mean_size": 14.1, "mean_absolute_difference_in_changes_between_members_as_percent_of_their_mean_size": 1.9}}}]}